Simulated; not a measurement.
{"series": "The (111) films of RuAl (CsCl type) with both faces ending in Al, with N on the upper face", "what_changes": "the thickness", "about": "These values are gathered from the members' own records, and the series may have further members that aren't given here. A pair of members is compared in the methods that have both. The methods disagree on it if two put it in opposite orders, each by more than any stated margin, and it's otherwise too close to tell if one is within that margin. Signs are counted likewise. A percentage is null where the mean size is within the margin. Agreement between methods doesn't show that they're right.", "quantities": [{"quantity": "the ballistic conductance per area along [10-1], in 1/(fΩ m²)", "methods_and_checks": ["Plane-wave DFT in VASP, for perfect, free-standing cuts through the crystal, relaxed in r²SCAN, and scaled to each other method's lattice. The cover has one atom in each repeat of the bare film, or 6.5 per nm². It's perfectly ordered, so it changes the bands but scatters nothing. Its atoms lie 4.2 Å apart, in rows that are 3.7 Å apart and run at 0° to [10-1] and 90° to [1-21]. Sizes are nominal. The ballistic conductance counts the open channels at 300 K, and isn't a resistivity. It hasn't been checked against measurements."], "members": [{"member": "0.78 nm, of Al5Ru4N", "note": "In r²SCAN the cover is unstable to its molecules at this coverage.", "r²SCAN": 0.46, "PBEsol": 0.476, "RPBE": 0.457}, {"member": "1.12 nm, of Al7Ru6N", "note": "In r²SCAN the cover is unstable to its molecules at this coverage.", "r²SCAN": 0.625, "PBEsol": 0.611, "RPBE": 0.599}], "agreement": {"margin": 0.04, "all methods": {"on_each_member's_sign": {"agree": 2, "disagree": 0}, "on_each_pair's_order": {"agree": 1, "disagree": 0}}, "PBEsol against r²SCAN": {"on_each_member's_sign": {"agree": 2, "disagree": 0}, "on_each_pair's_order": {"agree": 1, "disagree": 0}, "mean_difference": 0.001, "mean_absolute_difference_as_percent_of_the_mean_size": 2.8, "mean_absolute_difference_in_changes_between_members_as_percent_of_their_mean_size": 18.2}, "RPBE against r²SCAN": {"on_each_member's_sign": {"agree": 2, "disagree": 0}, "on_each_pair's_order": {"agree": 1, "disagree": 0}, "mean_difference": -0.0145, "mean_absolute_difference_as_percent_of_the_mean_size": 2.7, "mean_absolute_difference_in_changes_between_members_as_percent_of_their_mean_size": 13.9}}}, {"quantity": "the ballistic conductance per area along [1-21], in 1/(fΩ m²)", "methods_and_checks": ["Plane-wave DFT in VASP, for perfect, free-standing cuts through the crystal, relaxed in r²SCAN, and scaled to each other method's lattice. The cover has one atom in each repeat of the bare film, or 6.5 per nm². It's perfectly ordered, so it changes the bands but scatters nothing. Its atoms lie 4.2 Å apart, in rows that are 3.7 Å apart and run at 0° to [10-1] and 90° to [1-21]. Sizes are nominal. The ballistic conductance counts the open channels at 300 K, and isn't a resistivity. It hasn't been checked against measurements."], "members": [{"member": "0.78 nm, of Al5Ru4N", "note": "In r²SCAN the cover is unstable to its molecules at this coverage.", "r²SCAN": 0.439, "PBEsol": 0.456, "RPBE": 0.436}, {"member": "1.12 nm, of Al7Ru6N", "note": "In r²SCAN the cover is unstable to its molecules at this coverage.", "r²SCAN": 0.614, "PBEsol": 0.61, "RPBE": 0.596}], "agreement": {"margin": 0.04, "all methods": {"on_each_member's_sign": {"agree": 2, "disagree": 0}, "on_each_pair's_order": {"agree": 1, "disagree": 0}}, "PBEsol against r²SCAN": {"on_each_member's_sign": {"agree": 2, "disagree": 0}, "on_each_pair's_order": {"agree": 1, "disagree": 0}, "mean_difference": 0.0065, "mean_absolute_difference_as_percent_of_the_mean_size": 2.0, "mean_absolute_difference_in_changes_between_members_as_percent_of_their_mean_size": 12.0}, "RPBE against r²SCAN": {"on_each_member's_sign": {"agree": 2, "disagree": 0}, "on_each_pair's_order": {"agree": 1, "disagree": 0}, "mean_difference": -0.0105, "mean_absolute_difference_as_percent_of_the_mean_size": 2.0, "mean_absolute_difference_in_changes_between_members_as_percent_of_their_mean_size": 8.6}}}, {"quantity": "the adsorption energy over half a molecule, in eV", "methods_and_checks": ["Plane-wave DFT in VASP, for perfect, free-standing cuts through the crystal, relaxed in r²SCAN, and scaled to each other method's lattice. The cover has one atom in each repeat of the bare film, or 6.5 per nm². It's perfectly ordered, so it changes the bands but scatters nothing. Its atoms lie 4.2 Å apart, in rows that are 3.7 Å apart and run at 0° to [10-1] and 90° to [1-21]. Sizes are nominal. The ballistic conductance counts the open channels at 300 K, and isn't a resistivity. It hasn't been checked against measurements."], "members": [{"member": "0.78 nm, of Al5Ru4N", "note": "In r²SCAN the cover is unstable to its molecules at this coverage.", "r²SCAN": 0.07, "PBEsol": -0.14, "RPBE": 0.41}, {"member": "1.12 nm, of Al7Ru6N", "note": "In r²SCAN the cover is unstable to its molecules at this coverage.", "r²SCAN": 0.06, "PBEsol": -0.13, "RPBE": 0.41}], "agreement": {"margin": 0.03, "all methods": {"on_each_member's_sign": {"agree": 0, "disagree": 2}, "on_each_pair's_order": {"agree": 0, "disagree": 0, "too_close_to_tell": 1}}, "PBEsol against r²SCAN": {"on_each_member's_sign": {"agree": 0, "disagree": 2}, "on_each_pair's_order": {"agree": 0, "disagree": 0, "too_close_to_tell": 1}, "mean_difference": -0.2, "mean_absolute_difference_as_percent_of_the_mean_size": 307.7, "mean_absolute_difference_in_changes_between_members_as_percent_of_their_mean_size": null}, "RPBE against r²SCAN": {"on_each_member's_sign": {"agree": 2, "disagree": 0}, "on_each_pair's_order": {"agree": 0, "disagree": 0, "too_close_to_tell": 1}, "mean_difference": 0.345, "mean_absolute_difference_as_percent_of_the_mean_size": 530.8, "mean_absolute_difference_in_changes_between_members_as_percent_of_their_mean_size": null}}}]}